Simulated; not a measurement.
{"material": "Fm-3m BaS(100) on P4/nmm BiOF(001)", "family": "junctions of semiconductors and insulators", "design": {"substrate": "BiOF", "film": "BaS", "fit": 1}, "method": "One abrupt interface between two stoichiometric slabs in vacuum, at 0 K, with the film strained to the substrate. Indices are on the axes of each space group's standard setting. Each crystal was relaxed beforehand in r²SCAN+rVV10 in VASP. The learned potential PET-MAD ranked its faces and endings, and with D3 chose the arrangement, and but for magnetic metals and some other magnets set the film's thinning and inner displacements and each slab's far face, which DFT holds as they are. r²SCAN+rVV10 in our DFT code (PAW, 480 eV, dipole correction) relaxed up to 6 Å on each side of the interface, and the same atoms of each slab alone, for up to three pairs of endings. The values are those of the pair with the highest work of separation less the cost of its two cuts, which is the potential's less what the bare slabs gain in DFT. Band edges are those of the unstrained bulk crystals in HSE06, plus any spin–orbit shift, lined up by the atoms' potentials in each slab's middle, and followed to the interface along any field there. The spin–orbit shifts of BiOF are HSE06's own, on that build. They're how far the whole zone's edges move, against the mean potential, when the coupling is turned on. The spin–orbit shifts of BaS are from r²SCAN in VASP.", "check_against_measurements": {"summary": "The valence offsets were compared with published measurements on 103 pairs, whatever face was measured, and the conduction offsets on 40, many of them derived from measured gaps. They were 0.91 and 0.93 eV off (root mean square). Half of the valence offsets were within 0.38 eV, but 19 missed by over 1 eV, and the worst by 3.9 eV. Sorted afterwards, those with a face that is said to be made neutral by a partly filled plane, or with a warning of a field, did no better than predicting no change, and those with a gap of over 6 eV were about 1.2 eV off. The work and the dipole are unchecked. About a fifth of the library was added after this comparison: most of its magnets, ordered alloys and semimetals, every crystal of over 24 atoms, and those with Pr, Nd or a noble gas.", "properties": {"valence offset": {"bar": "missed, with a mean error in a change of 0.92 eV, against a bar of 0.35 and 1.76 for predicting no change", "least_change_taken_as_resolved": "0.95 eV"}, "conduction offset": {"bar": "missed, with a mean error in a change of 0.70 eV, against a bar of 0.35 and 1.42 for predicting no change", "least_change_taken_as_resolved": "0.95 eV"}}}, "known_limit": "Our DFT code often warns that a k-mesh, which is shifted off Γ, lacks the crystal's symmetry. For 107 bulk crystals with that warning, the HSE06 gaps were within 0.1 eV of VASP's. Its effect on the slabs is untested.", "warnings": ["Nothing tests how far the two crystals would react in time, or whether this interface could be grown. Other faces, endings or oxygen contents can give very different values."], "caution": "Some of these results are doubtful; see the notes after them.", "substrate": {"formula": "BiOF", "space_group": "P4/nmm", "lattice_lengths_A": [3.729, 3.729, 6.179], "face": "(001)", "cells_in_the_ending": 1, "outer_planes_before_relaxing": "F, Bi at 0.8 Å, O₂ at 2.1 Å", "on_the_relaxed_bare_face": "each element's outermost atom lies at a depth of 0.0 Å for F, 0.8 Å for Bi and 2.1 Å for O", "hse06_gap_eV": 4.09, "r2scan_rvv10_gap_without_spin_orbit_coupling_eV": 3.78, "spin_orbit_coupling_included": true, "bare_ionisation_energy_eV": 7.45, "bare_electron_affinity_eV": 3.37}, "film": {"formula": "BaS", "space_group": "Fm-3m", "lattice_lengths_A": [6.388, 6.388, 6.388], "face": "(100)", "cells_in_the_ending": 1, "outer_planes_before_relaxing": "BaS, BaS at 3.2 Å", "on_the_relaxed_bare_face": "each element's outermost atom lies at a depth of 0.0 Å for S and 0.0 Å for Ba", "note": "The lattice lengths are the unstrained crystal's, and the bare levels the strained film's.", "hse06_gap_eV": 3.07, "r2scan_rvv10_gap_without_spin_orbit_coupling_eV": 2.5, "spin_orbit_coupling_included": true, "bare_ionisation_energy_eV": 5.22, "bare_electron_affinity_eV": 2.15}, "fit": "5 cells of BaS(100) on 8 of BiOF(001), with [031] along [110], in 111.2 Å² and 204 atoms; the film is strained by +4.4% and +4.4% in the plane and −1.5% along its normal", "values": {"valence_offset_eV": 2.07, "conduction_offset_eV": 1.05, "work_of_separation_J_per_m2": 0.51, "shortest_distance_across_A": 2.61, "interface_dipole_eV": -0.17, "alignment": "staggered (type II), with the lower conduction edge in BiOF and the higher valence edge in BaS"}, "standard_errors": {}, "definitions": {"valence_offset_eV": "The film's valence edge less the substrate's.", "conduction_offset_eV": "The film's conduction edge less the substrate's.", "work_of_separation_J_per_m2": "The energy to part the interface into two relaxed slabs, with the film still strained.", "shortest_distance_across_A": "The shortest distance between an atom of the substrate and one of the film.", "interface_dipole_eV": "How far joining raises the film's levels against the substrate's, from where a common vacuum level puts them."}, "search": ["the learned potential PET-MAD, with D3's dispersion, relaxed 32 placings, and has a work of separation of 0.60 J/m² for this one", "BiOF ends, before relaxing and in one cell of its face, in F, Bi at 0.8 Å, O₂ at 2.1 Å", "BaS ends, before relaxing and in one cell of its face, in BaS, BaS at 3.2 Å"], "other_endings": [], "bonding": "shortest distance across 2.61 Å (Ba–F, the film's atom first); contacts within 1.17 times their covalent radii and 0.7 Å of both atoms' shortest: Ba–F 6.3 per nm² at 2.61–2.99 Å, Ba–Bi 0.9 per nm² at 3.66 Å", "structure": {"cell_A": [[7.458, 7.458, 0.0], [-7.458, 7.458, 0.0], [0.0, 0.0, 50.4]], "symbols": "F Bi O O Bi F F Bi O O Bi F F Bi O O Bi F F Bi O O Bi F F Bi O O Bi F F Bi O O Bi F F Bi O O Bi F F Bi O O Bi F F Bi O O Bi F F Bi O O Bi F F Bi O O Bi F F Bi O O Bi F F Bi O O Bi F F Bi O O Bi F F Bi O O Bi F F Bi O O Bi F F Bi O O Bi F F Bi O O Bi F F Bi O O Bi F F Bi O O Bi F F Bi O O Bi F F Bi O O Bi F F Bi O O Bi F F Bi O O Bi F Ba S Ba S Ba S Ba S Ba S Ba S Ba S Ba S Ba S Ba S Ba S Ba S Ba S Ba S Ba S Ba S Ba S Ba S Ba S Ba S Ba S Ba S Ba S Ba S Ba S Ba S Ba S Ba S Ba S Ba S", "substrate_atoms": 144, "positions_from_the_learned_potential_A": [[-1.73, 3.9, 7.69], [-3.83, 5.47, 8.51], [3.71, 11.16, 9.82], [-1.88, 5.58, 9.82], [-1.91, 3.67, 11.11], [-3.68, 5.67, 11.98], [-1.86, 3.73, 13.86], [-3.73, 5.59, 14.71], [3.73, 11.19, 16.01], [-1.86, 5.59, 16.01], [-1.86, 3.73, 17.3], [-3.73, 5.59, 18.15], [-1.87, 3.6, 20.16], [-3.69, 5.57, 21.01], [-3.71, 3.74, 22.4], [-1.79, 5.57, 22.31], [-1.77, 3.78, 23.66], [-3.25, 5.66, 24.53], [-1.73, 7.63, 7.69], [-3.83, 9.2, 8.51], [-3.74, 7.44, 9.82], [-1.88, 9.3, 9.82], [-1.91, 7.4, 11.11], [-3.68, 9.4, 11.98], [-1.86, 7.46, 13.86], [-3.73, 9.32, 14.71], [-3.73, 7.46, 16.01], [-1.86, 9.32, 16.01], [-1.86, 7.46, 17.3], [-3.73, 9.32, 18.15], [-1.79, 7.28, 20.1], [-3.81, 9.27, 20.8], [-3.62, 7.46, 22.22], [-1.78, 9.39, 22.13], [-1.86, 7.58, 23.48], [-3.31, 9.43, 24.2], [-5.46, 7.63, 7.69], [-0.1, 1.75, 8.51], [-0.02, 14.89, 9.82], [1.84, 1.85, 9.82], [-5.64, 7.4, 11.11], [0.05, 1.94, 11.98], [-5.59, 7.46, 13.86], [-0.0, 1.86, 14.71], [0.0, 0.0, 16.01], [1.86, 1.86, 16.01], [-5.59, 7.46, 17.3], [-0.0, 1.86, 18.15], [-5.3, 7.47, 20.08], [-0.06, 1.9, 20.9], [-7.44, 7.46, 22.22], [-5.57, 9.24, 22.13], [-5.62, 7.48, 23.49], [0.03, 1.42, 24.49], [2.0, 3.9, 7.69], [-0.1, 5.47, 8.51], [-0.02, 3.71, 9.82], [1.84, 5.58, 9.82], [1.82, 3.67, 11.11], [0.05, 5.67, 11.98], [1.86, 3.73, 13.86], [-0.0, 5.59, 14.71], [-0.0, 3.73, 16.01], [1.86, 5.59, 16.01], [1.86, 3.73, 17.3], [-0.0, 5.59, 18.15], [1.85, 3.41, 20.04], [-0.06, 5.64, 20.9], [0.0, 3.65, 22.21], [1.81, 5.55, 22.17], [1.9, 3.71, 23.38], [0.18, 5.12, 24.48], [2.0, 7.63, 7.69], [-0.1, 9.2, 8.51], [-0.02, 7.44, 9.82], [1.84, 9.3, 9.82], [1.82, 7.4, 11.11], [0.05, 9.4, 11.98], [1.86, 7.46, 13.86], [-0.0, 9.32, 14.71], [-0.0, 7.46, 16.01], [1.86, 9.32, 16.01], [1.86, 7.46, 17.3], [-0.0, 9.32, 18.15], [1.89, 7.4, 20.11], [0.08, 9.39, 20.91], [0.01, 7.47, 22.19], [1.81, 9.36, 22.34], [1.84, 7.39, 23.54], [-0.23, 9.83, 24.51], [2.0, 11.36, 7.69], [-0.1, 12.93, 8.51], [-0.02, 11.16, 9.82], [1.84, 13.03, 9.82], [1.82, 11.13, 11.11], [0.05, 13.12, 11.98], [1.86, 11.19, 13.86], [-0.0, 13.05, 14.71], [-0.0, 11.19, 16.01], [1.86, 13.05, 16.01], [1.86, 11.19, 17.3], [-0.0, 13.05, 18.15], [1.78, 11.28, 20.15], [0.04, 13.0, 20.88], [0.03, 11.28, 22.25], [-5.54, 5.63, 22.29], [1.84, 11.18, 23.64], [0.06, 13.5, 24.48], [-1.73, 11.36, 7.69], [3.63, 5.47, 8.51], [-3.74, 11.16, 9.82], [5.57, 5.58, 9.82], [-1.91, 11.13, 11.11], [3.78, 5.67, 11.98], [-1.86, 11.19, 13.86], [3.73, 5.59, 14.71], [3.73, 3.73, 16.01], [5.59, 5.59, 16.01], [-1.86, 11.19, 17.3], [3.73, 5.59, 18.15], [-1.55, 11.32, 20.06], [3.71, 5.74, 20.86], [3.72, 3.75, 22.07], [5.58, 5.67, 22.14], [-1.93, 11.19, 23.37], [3.07, 5.46, 24.5], [5.73, 7.63, 7.69], [3.63, 9.2, 8.51], [3.71, 7.44, 9.82], [5.57, 9.3, 9.82], [5.55, 7.4, 11.11], [3.78, 9.4, 11.98], [5.59, 7.46, 13.86], [3.73, 9.32, 14.71], [3.73, 7.46, 16.01], [5.59, 9.32, 16.01], [5.59, 7.46, 17.3], [3.73, 9.32, 18.15], [5.33, 7.55, 20.11], [3.75, 9.36, 21.05], [3.65, 7.45, 22.3], [5.58, 9.29, 22.32], [5.69, 7.43, 23.53], [3.35, 9.25, 24.51], [4.65, 6.04, 42.7], [3.16, 9.03, 42.71], [3.17, 9.03, 39.63], [4.65, 6.05, 39.63], [4.65, 6.05, 36.46], [3.16, 9.03, 36.46], [3.16, 9.03, 33.31], [4.65, 6.05, 33.31], [4.68, 6.04, 30.12], [3.16, 9.04, 30.22], [3.23, 9.04, 27.1], [4.77, 6.1, 27.06], [1.67, 12.01, 42.7], [-7.28, 7.53, 42.71], [-7.28, 7.54, 39.63], [1.67, 12.01, 39.63], [1.67, 12.01, 36.46], [-7.28, 7.54, 36.46], [-7.28, 7.54, 33.31], [1.67, 12.01, 33.31], [1.66, 12.0, 30.13], [-7.29, 7.54, 30.17], [-7.29, 7.53, 26.97], [1.71, 11.92, 27.0], [-4.3, 9.02, 42.7], [1.67, 4.55, 42.71], [1.67, 4.56, 39.63], [-4.3, 9.03, 39.63], [-4.3, 9.03, 36.46], [1.67, 4.55, 36.46], [1.67, 4.55, 33.31], [-4.3, 9.03, 33.31], [-4.33, 9.04, 30.12], [1.66, 4.58, 30.14], [1.64, 4.67, 26.93], [-4.4, 8.96, 27.07], [0.18, 7.53, 42.7], [-1.31, 10.52, 42.71], [-1.31, 10.52, 39.63], [0.17, 7.54, 39.63], [0.18, 7.54, 36.46], [-1.31, 10.52, 36.46], [-1.31, 10.52, 33.31], [0.18, 7.54, 33.31], [0.18, 7.53, 30.13], [-1.3, 10.5, 30.16], [-1.25, 10.43, 27.0], [0.19, 7.53, 27.0], [-1.31, 3.06, 42.7], [-2.8, 6.04, 42.71], [-2.8, 6.05, 39.63], [-1.32, 3.06, 39.63], [-1.31, 3.06, 36.46], [-2.81, 6.05, 36.46], [-2.81, 6.05, 33.31], [-1.31, 3.06, 33.31], [-1.3, 3.07, 30.12], [-2.81, 6.04, 30.21], [-2.89, 6.02, 27.09], [-1.41, 3.14, 27.0]], "relaxed_positions_A": [[-1.73, 3.9, 7.69], [-3.83, 5.47, 8.51], [3.71, 11.16, 9.82], [-1.88, 5.58, 9.82], [-1.91, 3.67, 11.11], [-3.68, 5.67, 11.98], [-1.86, 3.73, 13.86], [-3.73, 5.59, 14.71], [3.73, 11.19, 16.01], [-1.86, 5.59, 16.01], [-1.86, 3.73, 17.3], [-3.73, 5.59, 18.15], [-1.89, 3.61, 20.09], [-3.73, 5.54, 20.98], [-3.73, 3.73, 22.35], [-1.8, 5.58, 22.26], [-1.79, 3.79, 23.65], [-3.29, 5.63, 24.46], [-1.73, 7.63, 7.69], [-3.83, 9.2, 8.51], [-3.74, 7.44, 9.82], [-1.88, 9.3, 9.82], [-1.91, 7.4, 11.11], [-3.68, 9.4, 11.98], [-1.86, 7.46, 13.86], [-3.73, 9.32, 14.71], [-3.73, 7.46, 16.01], [-1.86, 9.32, 16.01], [-1.86, 7.46, 17.3], [-3.73, 9.32, 18.15], [-1.74, 7.42, 20.04], [-3.77, 9.28, 20.81], [-3.64, 7.46, 22.17], [-1.81, 9.38, 22.11], [-1.88, 7.55, 23.46], [-3.38, 9.42, 24.1], [-5.46, 7.63, 7.69], [-0.1, 1.75, 8.51], [-0.02, 14.89, 9.82], [1.84, 1.85, 9.82], [-5.64, 7.4, 11.11], [0.05, 1.94, 11.98], [-5.59, 7.46, 13.86], [0.0, 1.86, 14.71], [0.0, 0.0, 16.01], [1.86, 1.86, 16.01], [-5.59, 7.46, 17.3], [0.0, 1.86, 18.15], [-5.38, 7.44, 20.02], [-0.07, 1.87, 20.88], [-7.45, 7.45, 22.19], [-5.58, 9.24, 22.1], [-5.62, 7.49, 23.47], [0.06, 1.43, 24.4], [2.0, 3.9, 7.69], [-0.1, 5.47, 8.51], [-0.02, 3.71, 9.82], [1.84, 5.58, 9.82], [1.82, 3.67, 11.11], [0.05, 5.67, 11.98], [1.86, 3.73, 13.86], [0.0, 5.59, 14.71], [0.0, 3.73, 16.01], [1.86, 5.59, 16.01], [1.86, 3.73, 17.3], [0.0, 5.59, 18.15], [1.84, 3.52, 19.99], [-0.06, 5.6, 20.9], [-0.01, 3.65, 22.18], [1.8, 5.55, 22.14], [1.88, 3.71, 23.38], [0.14, 5.18, 24.39], [2.0, 7.63, 7.69], [-0.1, 9.2, 8.51], [-0.02, 7.44, 9.82], [1.84, 9.3, 9.82], [1.82, 7.4, 11.11], [0.05, 9.4, 11.98], [1.86, 7.46, 13.86], [0.0, 9.32, 14.71], [0.0, 7.46, 16.01], [1.86, 9.32, 16.01], [1.86, 7.46, 17.3], [0.0, 9.32, 18.15], [1.79, 7.49, 20.07], [0.07, 9.32, 20.89], [-0.0, 7.46, 22.18], [1.8, 9.35, 22.3], [1.84, 7.38, 23.53], [-0.21, 9.79, 24.43], [2.0, 11.36, 7.69], [-0.1, 12.93, 8.51], [-0.02, 11.16, 9.82], [1.84, 13.03, 9.82], [1.82, 11.13, 11.11], [0.05, 13.12, 11.98], [1.86, 11.19, 13.86], [0.0, 13.05, 14.71], [0.0, 11.19, 16.01], [1.86, 13.05, 16.01], [1.86, 11.19, 17.3], [0.0, 13.05, 18.15], [1.86, 11.28, 20.1], [0.02, 13.03, 20.89], [-0.0, 11.28, 22.2], [-5.56, 5.62, 22.25], [1.81, 11.17, 23.63], [0.02, 13.48, 24.41], [-1.73, 11.36, 7.69], [3.63, 5.47, 8.51], [-3.74, 11.16, 9.82], [5.57, 5.58, 9.82], [-1.91, 11.13, 11.11], [3.78, 5.67, 11.98], [-1.86, 11.19, 13.86], [3.73, 5.59, 14.71], [3.73, 3.73, 16.01], [5.59, 5.59, 16.01], [-1.86, 11.19, 17.3], [3.73, 5.59, 18.15], [-1.79, 11.39, 20.02], [3.74, 5.67, 20.86], [3.71, 3.75, 22.07], [5.56, 5.67, 22.16], [-1.92, 11.17, 23.38], [3.11, 5.46, 24.42], [5.73, 7.63, 7.69], [3.63, 9.2, 8.51], [3.71, 7.44, 9.82], [5.57, 9.3, 9.82], [5.55, 7.4, 11.11], [3.78, 9.4, 11.98], [5.59, 7.46, 13.86], [3.73, 9.32, 14.71], [3.73, 7.46, 16.01], [5.59, 9.32, 16.01], [5.59, 7.46, 17.3], [3.73, 9.32, 18.15], [5.42, 7.49, 20.07], [3.72, 9.35, 21.05], [3.64, 7.44, 22.27], [5.57, 9.27, 22.28], [5.67, 7.43, 23.53], [3.36, 9.29, 24.46], [4.66, 6.04, 42.63], [3.17, 9.03, 42.64], [3.17, 9.03, 39.56], [4.66, 6.05, 39.56], [4.66, 6.05, 36.39], [3.17, 9.03, 36.39], [3.17, 9.03, 33.24], [4.66, 6.05, 33.24], [4.68, 6.04, 30.07], [3.18, 9.04, 30.13], [3.23, 9.03, 27.05], [4.78, 6.1, 26.98], [1.68, 12.01, 42.63], [-7.27, 7.53, 42.64], [-7.27, 7.54, 39.56], [1.67, 12.01, 39.56], [1.67, 12.01, 36.39], [-7.27, 7.54, 36.39], [-7.27, 7.54, 33.24], [1.67, 12.01, 33.24], [1.67, 12.01, 30.08], [-7.28, 7.54, 30.08], [-7.28, 7.53, 26.92], [1.71, 11.91, 26.9], [-4.29, 9.03, 42.63], [1.68, 4.55, 42.64], [1.68, 4.56, 39.56], [-4.29, 9.03, 39.56], [-4.29, 9.03, 36.39], [1.67, 4.55, 36.39], [1.67, 4.55, 33.24], [-4.29, 9.03, 33.24], [-4.32, 9.04, 30.08], [1.67, 4.58, 30.05], [1.66, 4.67, 26.9], [-4.39, 8.98, 27.01], [0.19, 7.53, 42.63], [-1.31, 10.52, 42.64], [-1.3, 10.52, 39.56], [0.18, 7.54, 39.56], [0.18, 7.54, 36.39], [-1.31, 10.52, 36.39], [-1.31, 10.52, 33.24], [0.18, 7.54, 33.24], [0.19, 7.53, 30.09], [-1.29, 10.5, 30.07], [-1.25, 10.43, 26.97], [0.21, 7.53, 26.94], [-1.31, 3.06, 42.63], [-2.8, 6.04, 42.64], [-2.79, 6.05, 39.56], [-1.31, 3.06, 39.56], [-1.31, 3.06, 36.39], [-2.8, 6.05, 36.39], [-2.8, 6.05, 33.24], [-1.31, 3.06, 33.24], [-1.3, 3.07, 30.07], [-2.81, 6.03, 30.12], [-2.88, 6.04, 27.04], [-1.4, 3.15, 26.88]], "largest_force_eV_per_A": 0.098}, "notes_on_the_results": {"warnings": ["In the slab of BaS, the elements' potentials have shifted from the bulk's by amounts that differ by 0.32 eV, and their mean places its edges.", "The comparison with measurements had no search of the whole zone, and took every spin–orbit shift from r²SCAN, so it doesn't test how the edges of BiOF are found here."]}, "run_times": ["structure search with the learned potential PET-MAD and D3 (204 atoms): 559 s on 16 vCPUs (Intel Xeon).", "r²SCAN+rVV10 potentials and edges of a bulk crystal in our DFT code, 2 runs (2 to 6 atoms): 4 to 5 s each on 16 vCPUs (AMD EPYC).", "HSE06 band edges of a bulk crystal in our DFT code, 2 runs (2 to 6 atoms): 6 to 8 s each on 16 vCPUs (AMD EPYC).", "r²SCAN+rVV10 relaxation of a slab in our DFT code, 3 runs (60 to 204 atoms): 22 to 727 s each on 16 vCPUs (AMD EPYC, Intel Xeon).", "r²SCAN+rVV10 single point of a slab in our DFT code, 3 runs (60 to 204 atoms): 17 to 137 s each on 16 vCPUs (AMD EPYC).", "HSE06 band edges of BiOF, at listed points and over the zone, in our DFT code (6 atoms): 12 s on 16 vCPUs (AMD EPYC).", "HSE06 band edges of BiOF over the zone, without and with spin–orbit coupling, each started from r²SCAN, in our DFT code (6 atoms): 38 s on 16 vCPUs (Intel Xeon).", "HSE06 band edges of BaS, at listed points and over the zone, in our DFT code (2 atoms): 6 s on 16 vCPUs (AMD EPYC)."]}